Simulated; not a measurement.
{"series": "Local modes of Mo_W–P_Se in bulk 2H-WSe₂, by charge", "what_changes": "the charge", "about": "These values are gathered from the members' own records, and the series may have further members that aren't given here. A pair of members is compared in the methods that have both. The methods disagree on it if two put it in opposite orders, each by more than any stated margin, and it's otherwise too close to tell if one is within that margin. Signs are counted likewise. A percentage is null where the mean size is within the margin. Agreement between methods doesn't show that they're right.", "quantities": [{"quantity": "the harmonic wavenumber of the highest local vibrational mode of the defect's light atoms and their neighbours, in cm⁻¹", "methods_and_checks": ["Plane-wave PAW DFT in VASP, by finite displacements, in cells of 64 to 224 sites. Each method relaxes the defect itself, on one fixed lattice. A mode counts as local only outside the host's phonon bands, so a defect with none may still vibrate faster than one whose mode lies in a gap between them. Another method's value is for the mode that is highest in r²SCAN, though it may not be that method's own highest. It's r²SCAN's value times their ratio, which may be from a smaller cell or fewer k-points. A small v is a vacancy. For modes of heavier atoms, r²SCAN passed a check against 45 measured lines in semiconductors, with none in an oxide. It found no mode for one. Its harmonic values of the rest were 2.0% off on average and 9% at worst, and its changes between defects in one host were 8% off, with the right sign in 269 of the 270 that were over 3%. HSE06 was about 2% off, and PBEsol and RPBE 3 to 4% too low."], "members": [{"member": "-1", "note": "In r²SCAN it lies 24% above the host's phonon bands. The light atom with the largest share is P (81%), which is nearest to W at 2.43 Å and W at 2.43 Å.", "r²SCAN": 388.0, "HSE06": 396.0, "PBEsol": 379.0, "RPBE": 375.0}, {"member": "0", "note": "In r²SCAN it lies 17% above the host's phonon bands. The light atom with the largest share is P (70%), which is nearest to W at 2.40 Å and W at 2.40 Å.", "r²SCAN": 367.0, "HSE06": 374.0, "PBEsol": 359.0, "RPBE": 356.0}], "agreement": {"margin": 10.0, "all methods": {"on_each_member's_sign": {"agree": 2, "disagree": 0}, "on_each_pair's_order": {"agree": 1, "disagree": 0}}, "HSE06 against r²SCAN": {"on_each_member's_sign": {"agree": 2, "disagree": 0}, "on_each_pair's_order": {"agree": 1, "disagree": 0}, "mean_difference": 7.5, "mean_absolute_difference_as_percent_of_the_mean_size": 2.0, "mean_absolute_difference_in_changes_between_members_as_percent_of_their_mean_size": 4.8}, "PBEsol against r²SCAN": {"on_each_member's_sign": {"agree": 2, "disagree": 0}, "on_each_pair's_order": {"agree": 1, "disagree": 0}, "mean_difference": -8.5, "mean_absolute_difference_as_percent_of_the_mean_size": 2.3, "mean_absolute_difference_in_changes_between_members_as_percent_of_their_mean_size": 4.8}, "RPBE against r²SCAN": {"on_each_member's_sign": {"agree": 2, "disagree": 0}, "on_each_pair's_order": {"agree": 1, "disagree": 0}, "mean_difference": -12.0, "mean_absolute_difference_as_percent_of_the_mean_size": 3.2, "mean_absolute_difference_in_changes_between_members_as_percent_of_their_mean_size": 9.5}}}]}